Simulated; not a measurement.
{"material": "I4₁/amd CaCrO₄(110) on P4/nmm SrHBr(001)", "family": "junctions of semiconductors and insulators", "design": {"substrate": "SrHBr", "film": "CaCrO4", "fit": 1}, "method": "One abrupt interface between two stoichiometric slabs in vacuum, at 0 K, with the film strained to the substrate. Indices are on the axes of each space group's standard setting. Each crystal was relaxed beforehand in r²SCAN+rVV10 in VASP. The learned potential PET-MAD ranked its faces and endings, and with D3 chose the arrangement, and but for magnetic metals and some other magnets set the film's thinning and inner displacements and each slab's far face, which DFT holds as they are. r²SCAN+rVV10 in our DFT code (PAW, 480 eV, dipole correction) relaxed up to 6 Å on each side of the interface, and the same atoms of each slab alone, for up to three pairs of endings. The values are those of the pair with the highest work of separation less the cost of its two cuts, which is the potential's less what the bare slabs gain in DFT. Band edges are those of the unstrained bulk crystals in HSE06, plus any spin–orbit shift from r²SCAN in VASP, lined up by the atoms' potentials in each slab's middle, and followed to the interface along any field there.", "check_against_measurements": {"summary": "The valence offsets were compared with published measurements on 103 pairs, whatever face was measured, and the conduction offsets on 40, many of them derived from measured gaps. They were 0.91 and 0.93 eV off (root mean square). Half of the valence offsets were within 0.38 eV, but 19 missed by over 1 eV, and the worst by 3.9 eV. Sorted afterwards, those with a face that is said to be made neutral by a partly filled plane, or with a warning of a field, did no better than predicting no change, and those with a gap of over 6 eV were about 1.2 eV off. The work and the dipole are unchecked. About a fifth of the library was added after this comparison: most of its magnets, ordered alloys and semimetals, every crystal of over 24 atoms, and those with Pr, Nd or a noble gas.", "properties": {"valence offset": {"bar": "missed, with a mean error in a change of 0.92 eV, against a bar of 0.35 and 1.76 for predicting no change", "least_change_taken_as_resolved": "0.95 eV"}, "conduction offset": {"bar": "missed, with a mean error in a change of 0.70 eV, against a bar of 0.35 and 1.42 for predicting no change", "least_change_taken_as_resolved": "0.95 eV"}}}, "known_limit": "Our DFT code often warns that a k-mesh, which is shifted off Γ, lacks the crystal's symmetry. For 107 bulk crystals with that warning, the HSE06 gaps were within 0.1 eV of VASP's. Its effect on the slabs is untested.", "warnings": ["Nothing tests how far the two crystals would react in time, or whether this interface could be grown. Other faces, endings or oxygen contents can give very different values."], "substrate": {"formula": "SrHBr", "space_group": "P4/nmm", "lattice_lengths_A": [4.213, 4.213, 7.243], "face": "(001)", "cells_in_the_ending": 1, "outer_planes_before_relaxing": "Br, Sr at 1.2 Å, H₂ at 2.5 Å", "on_the_relaxed_bare_face": "each element's outermost atom lies at a depth of 0.0 Å for Br, 1.3 Å for Sr and 2.6 Å for H", "hse06_gap_eV": 4.78, "r2scan_rvv10_gap_without_spin_orbit_coupling_eV": 4.16, "spin_orbit_coupling_included": true, "bare_ionisation_energy_eV": 6.96, "bare_electron_affinity_eV": 2.18}, "film": {"formula": "CaCrO4", "space_group": "I4_1/amd", "lattice_lengths_A": [7.217, 7.217, 6.256], "face": "(110)", "cells_in_the_ending": 1, "outer_planes_before_relaxing": "O₂, CaCr at 0.9 Å, O₂ at 1.9 Å, O₂ at 2.6 Å", "on_the_relaxed_bare_face": "each element's outermost atom lies at a depth of 0.0 Å for O, 0.9 Å for Cr and 1.1 Å for Ca", "note": "The lattice lengths are the unstrained crystal's, and the bare levels the strained film's.", "hse06_gap_eV": 3.56, "r2scan_rvv10_gap_without_spin_orbit_coupling_eV": 2.47, "spin_orbit_coupling_included": false, "bare_ionisation_energy_eV": 8.66, "bare_electron_affinity_eV": 5.1}, "fit": "3 cells of CaCrO₄(110) on 5 of SrHBr(001), with [001] along [110], in 88.8 Å² and 234 atoms; the film is strained by −2.7% and −4.8% in the plane and +4.1% along its normal", "values": {"valence_offset_eV": -2.0, "conduction_offset_eV": -3.21, "work_of_separation_J_per_m2": 0.32, "shortest_distance_across_A": 2.72, "interface_dipole_eV": -0.29, "alignment": "staggered (type II), with the lower conduction edge in CaCrO₄ and the higher valence edge in SrHBr"}, "standard_errors": {}, "definitions": {"valence_offset_eV": "The film's valence edge less the substrate's.", "conduction_offset_eV": "The film's conduction edge less the substrate's.", "work_of_separation_J_per_m2": "The energy to part the interface into two relaxed slabs, with the film still strained.", "shortest_distance_across_A": "The shortest distance between an atom of the substrate and one of the film.", "interface_dipole_eV": "How far joining raises the film's levels against the substrate's, from where a common vacuum level puts them."}, "search": ["the learned potential PET-MAD, with D3's dispersion, relaxed 32 placings, and has a work of separation of 0.45 J/m² for this one", "SrHBr ends, before relaxing and in one cell of its face, in Br, Sr at 1.2 Å, H₂ at 2.5 Å", "CaCrO₄ ends, before relaxing and in one cell of its face, in O₂, CaCr at 0.9 Å, O₂ at 1.9 Å, O₂ at 2.6 Å"], "other_endings": [], "bonding": "shortest distance across 2.72 Å (O–Sr, the film's atom first); contacts within 1.17 times their covalent radii and 0.7 Å of both atoms' shortest: O–Sr 4.5 per nm² at 2.72–2.81 Å, Ca–Br 4.5 per nm² at 3.14–3.38 Å", "structure": {"cell_A": [[4.213, 4.213, 0.0], [-12.64, 8.426, 0.0], [0.0, 0.0, 56.0]], "symbols": "Br Sr H H Sr Br Br Sr H H Sr Br Br Sr H H Sr Br Br Sr H H Sr Br Br Sr H H Sr Br Br Sr H H Sr Br Br Sr H H Sr Br Br Sr H H Sr Br Br Sr H H Sr Br Br Sr H H Sr Br Br Sr H H Sr Br Br Sr H H Sr Br Br Sr H H Sr Br Br Sr H H Sr Br Br Sr H H Sr Br O O Ca Cr O O O O Ca Cr O O O O Ca Cr O O O O Ca Cr O O O O Ca Cr O O O O Ca Cr O O O O Ca Cr O O O O Ca Cr O O O O Ca Cr O O O O Ca Cr O O O O Ca Cr O O O O Ca Cr O O O O Ca Cr O O O O Ca Cr O O O O Ca Cr O O O O Ca Cr O O O O Ca Cr O O O O Ca Cr O O O O Ca Cr O O O O Ca Cr O O O O Ca Cr O O O O Ca Cr O O O O Ca Cr O O O O Ca Cr O O", "substrate_atoms": 90, "positions_from_the_learned_potential_A": [[-6.32, 8.43, 6.96], [-8.43, 10.53, 8.24], [-8.42, 8.43, 9.57], [-6.32, 10.53, 9.57], [-6.33, 8.43, 10.92], [-8.43, 10.53, 12.1], [-6.32, 8.43, 14.29], [-8.43, 10.53, 15.46], [-8.43, 8.43, 16.82], [-6.32, 10.53, 16.82], [-6.32, 8.43, 18.18], [-8.43, 10.53, 19.34], [-6.32, 8.43, 21.54], [-8.35, 10.54, 22.78], [-8.35, 8.49, 24.09], [-6.26, 10.56, 24.11], [-6.25, 8.51, 25.63], [-8.4, 10.78, 26.37], [-2.11, 4.22, 6.96], [-4.21, 6.32, 8.24], [-4.21, 4.22, 9.57], [-2.11, 6.32, 9.57], [-2.11, 4.22, 10.92], [-4.21, 6.32, 12.1], [-2.11, 4.21, 14.29], [-4.21, 6.32, 15.46], [-4.21, 4.21, 16.82], [-2.11, 6.32, 16.82], [-2.11, 4.21, 18.18], [-4.21, 6.32, 19.34], [-2.11, 4.21, 21.54], [-4.25, 6.3, 22.88], [-4.29, 4.15, 24.12], [-2.17, 6.29, 24.13], [-2.16, 4.07, 25.47], [-4.22, 6.08, 26.61], [-6.32, 4.22, 6.96], [-8.43, 6.32, 8.24], [-4.21, 8.43, 9.57], [-6.32, 6.32, 9.57], [-2.11, 8.43, 10.92], [-8.43, 6.32, 12.1], [-6.32, 4.21, 14.29], [-8.43, 6.32, 15.46], [-4.21, 8.43, 16.82], [-6.32, 6.32, 16.82], [-6.32, 4.21, 18.18], [-8.43, 6.32, 19.34], [-6.32, 4.21, 21.54], [-8.38, 6.35, 22.88], [-4.2, 8.43, 24.21], [-6.31, 6.32, 24.18], [-2.17, 8.35, 25.66], [-8.41, 6.58, 26.57], [-10.53, 8.43, 6.96], [0.0, 2.11, 8.24], [0.0, 0.0, 9.57], [2.1, 2.11, 9.57], [-10.54, 8.43, 10.92], [0.0, 2.11, 12.1], [-10.53, 8.43, 14.29], [0.0, 2.11, 15.46], [0.0, 0.0, 16.82], [2.11, 2.11, 16.82], [-10.53, 8.43, 18.18], [0.0, 2.11, 19.34], [-10.53, 8.43, 21.54], [-0.01, 2.11, 22.72], [0.02, 0.04, 23.95], [-10.51, 10.55, 23.96], [-10.49, 8.56, 25.43], [-0.02, 2.1, 26.41], [2.11, 4.22, 6.96], [0.0, 6.32, 8.24], [0.0, 4.22, 9.57], [-2.11, 2.11, 9.57], [2.1, 4.22, 10.92], [-0.0, 6.32, 12.1], [2.11, 4.21, 14.29], [-0.0, 6.32, 15.46], [0.0, 4.21, 16.82], [-2.11, 2.11, 16.82], [2.11, 4.21, 18.18], [-0.0, 6.32, 19.34], [2.11, 4.21, 21.54], [-0.08, 6.31, 22.78], [-0.03, 4.18, 23.96], [-2.15, 2.09, 23.98], [2.1, 4.2, 25.2], [-0.02, 6.04, 26.41], [0.7, 4.09, 49.04], [-7.85, 7.28, 49.04], [-7.09, 9.2, 47.9], [-9.19, 7.09, 48.15], [2.1, 2.92, 47.2], [-9.25, 8.46, 47.21], [0.66, 0.72, 46.24], [-7.81, 10.65, 46.24], [-9.9, 9.9, 45.36], [-7.79, 12.01, 45.32], [-10.66, 7.83, 44.4], [3.51, 3.54, 44.41], [-8.43, 9.19, 43.6], [1.28, 2.18, 43.61], [-9.19, 7.09, 42.68], [-0.06, 2.17, 42.68], [-7.18, 7.87, 41.72], [0.03, 3.5, 41.71], [-9.8, 11.22, 41.0], [-9.99, 8.57, 40.99], [-7.79, 12.0, 40.03], [-9.9, 9.9, 40.02], [-8.6, 10.02, 39.03], [-11.21, 9.79, 39.05], [0.74, 4.17, 38.35], [-7.89, 7.21, 38.35], [-7.09, 9.2, 37.37], [-9.19, 7.09, 37.37], [1.95, 2.96, 36.4], [-9.1, 8.41, 36.4], [-11.9, 9.11, 35.68], [-7.88, 10.68, 35.68], [-9.9, 9.9, 34.71], [-7.79, 12.01, 34.71], [-10.65, 7.79, 33.8], [3.51, 3.57, 33.75], [-8.38, 9.06, 33.09], [1.29, 2.15, 32.75], [-9.19, 7.01, 32.11], [-0.05, 2.16, 31.83], [-7.14, 7.79, 31.16], [0.07, 3.52, 30.91], [-9.95, 11.06, 29.61], [-10.05, 8.54, 30.56], [-7.74, 11.76, 29.48], [-9.67, 9.47, 29.27], [-8.1, 9.36, 28.95], [-10.6, 8.84, 28.04], [-6.32, 11.11, 49.04], [-2.23, 5.88, 49.04], [-1.47, 7.79, 47.9], [-3.58, 5.69, 48.15], [-4.92, 9.94, 47.2], [-3.63, 7.05, 47.21], [-6.37, 7.74, 46.24], [-6.4, 5.04, 46.24], [-4.28, 8.49, 45.36], [-6.38, 6.39, 45.32], [-5.04, 6.43, 44.4], [-7.73, 6.35, 44.41], [-2.81, 7.79, 43.6], [-5.74, 9.2, 43.61], [-3.58, 5.69, 42.68], [-7.09, 9.2, 42.68], [-1.56, 6.47, 41.72], [-6.99, 10.52, 41.71], [-8.39, 5.6, 41.0], [-4.37, 7.17, 40.99], [-6.38, 6.39, 40.03], [-4.28, 8.5, 40.02], [-2.98, 8.62, 39.03], [-5.59, 8.38, 39.05], [-6.29, 11.19, 38.35], [-2.27, 5.8, 38.35], [-1.47, 7.79, 37.37], [-3.58, 5.69, 37.37], [-5.07, 9.98, 36.4], [-3.48, 7.01, 36.4], [-6.29, 7.71, 35.68], [-6.47, 5.06, 35.68], [-4.28, 8.49, 34.71], [-6.39, 6.39, 34.71], [-5.04, 6.41, 33.78], [-7.73, 6.37, 33.79], [-2.86, 7.85, 32.96], [-5.69, 9.14, 32.97], [-3.58, 5.77, 32.11], [-7.08, 9.12, 32.12], [-1.46, 6.48, 31.26], [-7.1, 10.5, 31.26], [-4.33, 9.84, 30.09], [-4.23, 7.15, 30.12], [-6.39, 6.4, 29.48], [-4.26, 8.48, 29.17], [-2.88, 8.63, 28.28], [-5.61, 8.31, 28.23], [-4.92, 5.49, 49.04], [3.39, 4.47, 49.04], [-0.07, 2.18, 47.9], [2.04, 4.28, 48.15], [-3.52, 4.32, 47.2], [1.99, 5.65, 47.21], [-0.75, 6.34, 46.24], [-0.78, 3.63, 46.24], [-2.87, 2.88, 45.36], [-0.77, 4.98, 45.32], [0.58, 5.03, 44.4], [-2.11, 4.94, 44.41], [-1.41, 2.17, 43.6], [-4.34, 3.58, 43.61], [2.04, 4.28, 42.68], [-1.47, 7.79, 42.68], [-0.16, 0.85, 41.72], [-5.58, 4.9, 41.71], [-2.78, 4.2, 41.0], [1.25, 5.77, 40.99], [-0.77, 4.98, 40.03], [-2.87, 2.88, 40.02], [-1.58, 3.0, 39.03], [0.03, 6.98, 39.05], [-4.88, 5.57, 38.35], [3.34, 4.4, 38.35], [-0.06, 2.18, 37.37], [2.04, 4.28, 37.37], [-3.67, 4.36, 36.4], [-2.07, 1.39, 36.4], [-0.67, 6.3, 35.68], [-0.86, 3.66, 35.68], [-2.87, 2.88, 34.71], [-0.77, 4.98, 34.71], [0.57, 5.0, 33.74], [-2.13, 4.99, 33.81], [-1.39, 2.19, 32.76], [-4.39, 3.72, 33.09], [2.03, 4.29, 31.98], [-1.47, 7.87, 32.11], [-0.18, 0.78, 30.93], [-5.62, 4.98, 31.14], [-2.72, 4.24, 30.57], [1.42, 5.88, 29.79], [-0.8, 5.2, 29.5], [-3.05, 3.24, 29.33], [-2.06, 3.78, 28.1], [-4.6, 3.33, 28.93]], "relaxed_positions_A": [[-6.32, 8.43, 6.96], [-8.43, 10.53, 8.24], [-8.42, 8.43, 9.57], [-6.32, 10.53, 9.57], [-6.33, 8.43, 10.92], [-8.43, 10.53, 12.1], [-6.32, 8.43, 14.29], [-8.43, 10.53, 15.46], [-8.43, 8.43, 16.82], [-6.32, 10.53, 16.82], [-6.32, 8.43, 18.18], [-8.43, 10.53, 19.34], [-6.32, 8.43, 21.54], [-8.37, 10.55, 22.68], [-8.35, 8.51, 24.1], [-6.24, 10.58, 24.11], [-6.27, 8.53, 25.57], [-8.38, 10.84, 26.47], [-2.11, 4.22, 6.96], [-4.21, 6.32, 8.24], [-4.21, 4.22, 9.57], [-2.11, 6.32, 9.57], [-2.11, 4.22, 10.92], [-4.21, 6.32, 12.1], [-2.11, 4.21, 14.29], [-4.21, 6.32, 15.46], [-4.21, 4.21, 16.82], [-2.11, 6.32, 16.82], [-2.11, 4.21, 18.18], [-4.21, 6.32, 19.34], [-2.11, 4.21, 21.54], [-4.25, 6.3, 22.77], [-4.3, 4.14, 24.1], [-2.19, 6.29, 24.12], [-2.16, 4.07, 25.42], [-4.25, 6.03, 26.73], [-6.32, 4.22, 6.96], [-8.43, 6.32, 8.24], [-4.21, 8.43, 9.57], [-6.32, 6.32, 9.57], [-2.11, 8.43, 10.92], [-8.43, 6.32, 12.1], [-6.32, 4.21, 14.29], [-8.43, 6.32, 15.46], [-4.21, 8.43, 16.82], [-6.32, 6.32, 16.82], [-6.32, 4.21, 18.18], [-8.43, 6.32, 19.34], [-6.32, 4.21, 21.54], [-8.39, 6.35, 22.76], [-4.21, 8.43, 24.2], [-6.32, 6.32, 24.18], [-2.17, 8.35, 25.58], [-8.4, 6.65, 26.72], [-10.53, 8.43, 6.96], [0.0, 2.11, 8.24], [0.0, 0.0, 9.57], [2.1, 2.11, 9.57], [-10.54, 8.43, 10.92], [0.0, 2.11, 12.1], [-10.53, 8.43, 14.29], [0.0, 2.11, 15.46], [0.0, 0.0, 16.82], [2.11, 2.11, 16.82], [-10.53, 8.43, 18.18], [0.0, 2.11, 19.34], [-10.53, 8.43, 21.54], [-0.0, 2.11, 22.64], [0.03, 0.04, 23.95], [-10.49, 10.55, 23.97], [-10.49, 8.58, 25.41], [-0.02, 2.11, 26.46], [2.11, 4.22, 6.96], [0.0, 6.32, 8.24], [0.0, 4.22, 9.57], [-2.11, 2.11, 9.57], [2.1, 4.22, 10.92], [0.0, 6.32, 12.1], [2.11, 4.21, 14.29], [0.0, 6.32, 15.46], [0.0, 4.21, 16.82], [-2.11, 2.11, 16.82], [2.11, 4.21, 18.18], [0.0, 6.32, 19.34], [2.11, 4.21, 21.54], [-0.07, 6.31, 22.68], [-0.05, 4.18, 23.95], [-2.16, 2.1, 23.97], [2.1, 4.22, 25.18], [-0.05, 6.02, 26.49], [0.71, 4.06, 48.98], [-7.83, 7.25, 48.98], [-7.07, 9.17, 47.83], [-9.18, 7.07, 48.09], [2.11, 2.9, 47.14], [-9.23, 8.43, 47.14], [0.67, 0.69, 46.17], [-7.79, 10.63, 46.17], [-9.88, 9.87, 45.3], [-7.77, 11.98, 45.26], [-10.64, 7.81, 44.34], [3.52, 3.52, 44.34], [-8.42, 9.17, 43.54], [1.29, 2.16, 43.54], [-9.18, 7.07, 42.61], [-0.05, 2.15, 42.62], [-7.16, 7.85, 41.65], [0.05, 3.47, 41.65], [-9.78, 11.19, 40.93], [-9.97, 8.55, 40.92], [-7.77, 11.98, 39.96], [-9.88, 9.88, 39.96], [-8.58, 10.0, 38.97], [-11.19, 9.76, 38.98], [0.75, 4.14, 38.28], [-7.88, 7.18, 38.29], [-7.07, 9.17, 37.3], [-9.18, 7.06, 37.3], [1.97, 2.93, 36.34], [-9.08, 8.39, 36.34], [-11.89, 9.09, 35.62], [-7.86, 10.66, 35.61], [-9.88, 9.87, 34.65], [-7.77, 11.98, 34.65], [-10.63, 7.76, 33.75], [3.53, 3.55, 33.7], [-8.36, 9.02, 33.05], [1.3, 2.16, 32.74], [-9.16, 6.97, 32.03], [-0.05, 2.14, 31.82], [-7.11, 7.77, 31.11], [0.04, 3.5, 30.89], [-9.93, 11.1, 29.79], [-10.07, 8.52, 30.59], [-7.71, 11.75, 29.41], [-9.68, 9.51, 29.35], [-8.12, 9.38, 29.01], [-10.61, 8.97, 28.1], [-6.31, 11.08, 48.98], [-2.22, 5.85, 48.98], [-1.45, 7.77, 47.83], [-3.56, 5.66, 48.09], [-4.91, 9.92, 47.14], [-3.62, 7.03, 47.14], [-6.35, 7.72, 46.17], [-6.39, 5.01, 46.17], [-4.26, 8.47, 45.3], [-6.37, 6.36, 45.26], [-5.02, 6.4, 44.34], [-7.71, 6.32, 44.34], [-2.8, 7.76, 43.54], [-5.73, 9.18, 43.54], [-3.56, 5.66, 42.61], [-7.07, 9.17, 42.62], [-1.54, 6.44, 41.65], [-6.97, 10.49, 41.65], [-8.38, 5.58, 40.93], [-4.35, 7.15, 40.92], [-6.37, 6.36, 39.96], [-4.26, 8.47, 39.96], [-2.97, 8.59, 38.97], [-5.57, 8.36, 38.98], [-6.27, 11.16, 38.28], [-2.26, 5.78, 38.29], [-1.45, 7.77, 37.3], [-3.56, 5.66, 37.3], [-5.05, 9.95, 36.34], [-3.46, 6.98, 36.34], [-6.27, 7.68, 35.62], [-6.46, 5.04, 35.61], [-4.26, 8.47, 34.65], [-6.37, 6.36, 34.65], [-5.02, 6.39, 33.73], [-7.72, 6.35, 33.74], [-2.85, 7.82, 32.93], [-5.67, 9.12, 32.94], [-3.58, 5.76, 32.03], [-7.06, 9.09, 32.08], [-1.45, 6.46, 31.23], [-7.08, 10.48, 31.23], [-4.28, 9.82, 30.12], [-4.25, 7.12, 30.14], [-6.37, 6.37, 29.35], [-4.26, 8.47, 29.18], [-2.89, 8.57, 28.29], [-5.6, 8.35, 28.26], [-4.9, 5.47, 48.98], [3.4, 4.45, 48.98], [-0.05, 2.15, 47.83], [2.06, 4.26, 48.09], [-3.5, 4.3, 47.14], [2.0, 5.62, 47.14], [-0.73, 6.31, 46.17], [-0.77, 3.61, 46.17], [-2.86, 2.85, 45.3], [-0.75, 4.96, 45.26], [0.59, 5.0, 44.34], [-2.1, 4.92, 44.34], [-1.39, 2.15, 43.54], [-4.32, 3.56, 43.54], [2.06, 4.26, 42.61], [-1.45, 7.77, 42.62], [-0.14, 0.82, 41.65], [-5.57, 4.88, 41.65], [-2.76, 4.17, 40.93], [1.27, 5.74, 40.92], [-0.75, 4.96, 39.96], [-2.86, 2.85, 39.96], [-1.56, 2.97, 38.97], [0.05, 6.95, 38.98], [-4.86, 5.55, 38.28], [3.36, 4.37, 38.29], [-0.05, 2.15, 37.3], [2.06, 4.26, 37.3], [-3.65, 4.34, 36.34], [-2.06, 1.36, 36.34], [-0.65, 6.28, 35.62], [-0.84, 3.63, 35.61], [-2.86, 2.85, 34.65], [-0.75, 4.96, 34.65], [0.58, 4.97, 33.69], [-2.12, 4.97, 33.76], [-1.39, 2.14, 32.75], [-4.38, 3.7, 33.05], [2.06, 4.26, 31.82], [-1.46, 7.85, 32.07], [-0.13, 0.78, 30.9], [-5.63, 4.95, 31.1], [-2.67, 4.21, 30.59], [1.41, 5.82, 29.84], [-0.8, 5.17, 29.41], [-3.03, 3.19, 29.36], [-2.08, 3.7, 28.12], [-4.59, 3.31, 28.99]], "largest_force_eV_per_A": 0.055}, "notes_on_the_results": {"warnings": ["In the slab of CaCrO₄, the elements' potentials have shifted from the bulk's by amounts that differ by 0.37 eV, and their mean places its edges."]}, "run_times": ["structure search with the learned potential PET-MAD and D3 (234 atoms): 750 s on 16 vCPUs (AMD EPYC).", "r²SCAN+rVV10 potentials and edges of a bulk crystal in our DFT code, 2 runs (6 to 12 atoms): 4 to 6 s each on 16 vCPUs (AMD EPYC, Intel Xeon).", "HSE06 band edges of a bulk crystal in our DFT code, 2 runs (6 to 12 atoms): 7 to 11 s each on 16 vCPUs (AMD EPYC, Intel Xeon).", "r²SCAN+rVV10 relaxation of a slab in our DFT code, 3 runs (90 to 234 atoms): 61 to 2,238 s each on 16 vCPUs (AMD EPYC, Intel Xeon).", "r²SCAN+rVV10 single point of a slab in our DFT code, 3 runs (90 to 234 atoms): 51 to 454 s each on 16 vCPUs (Intel Xeon)."]}